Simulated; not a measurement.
{"formula": "Sc5Zn4In", "space_group": "P4/mmm", "property": "altermagnetism and spin splitting", "method": {"name": "r²SCAN", "program": "dft", "known_error": "Its classing of a given order agreed with a second analysis for all 137 antiferromagnets in our tests, so it is as sure as the calculated order and structure."}, "caution": "The crystal's structure or ground state is in some doubt; see the notes after the results.", "values": {"is_altermagnet": false, "largest_spin_moment_within_a_sphere_μB": 0.15}, "structure": {"cell": {"a": 3.335, "c": 17.28}, "sites": [["Sc", "1a", 0, 0, 0], ["Sc", "2g", 0, 0, 0.1926], ["Sc", "2g", 0, 0, 0.3841], ["Zn", "2h", 0.5, 0.5, 0.0978], ["Zn", "2h", 0.5, 0.5, 0.2862], ["In", "1d", 0.5, 0.5, 0.5]], "relaxed_in": "r²SCAN", "starting_structure": "a guess, made by putting other elements into a known structure and scaling its cell"}, "ground_state": {"method": "r²SCAN", "program": "dft", "energy_above_hull_meV_per_atom": 0, "magnetic_order": "antiferromagnetic", "kind_of_order_is_decided_in_this_method": false}, "notes_on_the_results": {"notes": ["In the calculated order, spins are parallel out to 3.34 Å, and opposed in all of the Sc3–Sc3 pairs at 4.01 Å and in none at 4.72 Å. An element's sites are numbered as they come in the structure. The real crystal's pattern can be another.", "It isn't an altermagnet, since a translation takes one spin's atoms to the other's, which makes the two spins' bands the same at every k-point. None of the orders that were searched is one.", "The remaining notes are on the crystal's structure and ground state.", "The magnetic order is undecided, since the lowest states are too close to rank with confidence. DFT often gives a metal weak moments that the real one lacks, so this one's may not be real."]}}